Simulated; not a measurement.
{"material": "P6/mmm LaCu₂(0001) on R-3m GeSb₂Te₄(0001)", "family": "metals on semiconductors and insulators", "design": {"substrate": "GeSb2Te4", "film": "LaCu2", "fit": 1}, "method": "One abrupt interface between two stoichiometric slabs in vacuum, at 0 K, with the film strained to the substrate. Indices are on the axes of each space group's standard setting. Each crystal was relaxed beforehand in r²SCAN+rVV10 in VASP. The learned potential PET-MAD ranked its faces and endings, and with D3 chose the arrangement, and but for magnetic metals and some other magnets set the film's thinning and inner displacements and each slab's far face, which DFT holds as they are. r²SCAN+rVV10 in our DFT code (PAW, 480 eV, dipole correction) relaxed up to 6 Å on each side of the interface, and the same atoms of each slab alone, for up to three pairs of endings. The values are those of the pair with the highest work of separation less the cost of its two cuts, which is the potential's less what the bare slabs gain in DFT. Band edges are those of the unstrained bulk crystals in HSE06, plus any spin–orbit shift, lined up by the atoms' potentials in each slab's middle, and followed to the interface along any field there. The spin–orbit shifts of GeSb₂Te₄ are HSE06's own, on that build. They're how far the whole zone's edges move, against the mean potential, when the coupling is turned on.", "check_against_measurements": {"summary": "The barriers were compared with published measurements on 249 pairs, whatever face was measured and with a pair's two barriers related by its measured gap, and were 0.45 eV off for electrons and 0.53 for holes (root mean square), with the largest misses on wide gaps. Their differences between two substrates under one metal beat predicting none, though for electrons only narrowly without the gaps of over 5 eV, but those between two metals on one substrate didn't: they were 0.44 eV off against 0.38, though 70% of those measured at 0.2 eV or more had the right sign. The works were compared with those of 62 pairs, mostly from liquid drops on ceramics or glass and then raised by 28% (the median by which the solid metals' calculated surface energies exceed their liquids' measured surface tensions), and were 0.76 J/m² too high on average, most of all on nitrides, SiC and diamond, and their differences were worse than predicting none (1.04 against 0.54 J/m²). The dipole is unchecked. Where two metals' barriers were calculated to differ by 0.65 eV or more, the measured difference was typically a third of that, so a ranking of metals is the calculation's, and may not hold in real contacts. The 25 electron barriers that were calculated at 0.6 eV or less, with 1.5 eV or more for holes, were 0.5 eV too low on average. About a fifth of the library was added after this comparison: most of its magnets, ordered alloys and semimetals, every crystal of over 24 atoms, and those with Pr, Nd or a noble gas. Eleven electron barriers with those metals, seven of them Cr's, were then 0.77 eV off, or 0.43 without Cr on BN, which was 2.2 eV too low. Three more were stopped unfinished.", "properties": {"electron barrier": {"bar": "missed, with an error in a change of substrate of 0.63 eV, against a bar of 0.40 and 1.31 for predicting no change", "least_change_taken_as_resolved": "0.65 eV"}, "hole barrier": {"bar": "missed, with an error in a change of substrate of 0.80 eV, against a bar of 0.40 and 1.71 for predicting no change", "least_change_taken_as_resolved": "0.8 eV"}}, "failed": {"a barrier's change between two metals on one substrate": "an error of 0.44 eV, against a bar of 0.40 and 0.38 for predicting no change", "work of separation": "an error in a change of 1.04 J/m², against a bar of 0.45 and 0.54 for predicting no change"}}, "known_limit": "Against measurements of liquid metals on crystals with a gap, this method's works of separation did worse than predicting no change. They are those of ideal, clean faces, and can be many times the measured ones, above all on diamond, SiC and nitrides. Our DFT code often warns that a k-mesh, which is shifted off Γ, lacks the crystal's symmetry. For 107 bulk crystals with that warning, the HSE06 gaps were within 0.1 eV of VASP's. Its effect on the slabs is untested.", "warnings": ["GeSb₂Te₄ is a small ordered cell, which stands for a crystal whose mixed atoms are usually disordered. Its gap and band edges may differ from a random one's by a few tenths of an eV.", "Nothing tests how far the two crystals would react in time, or whether this interface could be grown. Other faces, endings or oxygen contents can give very different values."], "caution": "Some of these results are doubtful; see the notes after them.", "substrate": {"formula": "GeSb2Te4", "space_group": "R-3m", "lattice_lengths_A": [4.26, 4.26, 41.25], "face": "(0001)", "cells_in_the_ending": 1, "outer_planes_before_relaxing": "Te, Sb at 1.7 Å", "on_the_relaxed_bare_face": "each element's outermost atom lies at a depth of 0.0 Å for Te, 1.7 Å for Sb and 5.4 Å for Ge", "hse06_gap_eV": 0.12, "r2scan_rvv10_gap_without_spin_orbit_coupling_eV": 0.31, "spin_orbit_coupling_included": true, "bare_ionisation_energy_eV": 4.61, "bare_electron_affinity_eV": 4.48}, "film": {"formula": "LaCu2", "space_group": "P6/mmm", "lattice_lengths_A": [4.283, 4.283, 3.848], "face": "(0001)", "cells_in_the_ending": 1, "outer_planes_before_relaxing": "La, Cu₂ at 1.9 Å", "on_the_relaxed_bare_face": "each element's outermost atom lies at a depth of 0.0 Å for La and 1.7 Å for Cu", "note": "The lattice lengths are the unstrained crystal's, and the bare levels the strained film's.", "bare_work_function_eV": 2.78}, "fit": "1 cell of LaCu₂(0001) on 1 of GeSb₂Te₄(0001), with [2-1-10] along [1-210], in 15.7 Å² and 23 atoms; the film is strained by −0.5% and −0.5% in the plane and +1.0% along its normal", "values": {"electron_barrier_eV": null, "hole_barrier_eV": null, "work_of_separation_J_per_m2": 1.6, "shortest_distance_across_A": 3.31, "interface_dipole_eV": null}, "standard_errors": {"electron_barrier_eV": null, "hole_barrier_eV": null, "interface_dipole_eV": null}, "definitions": {"electron_barrier_eV": "The substrate's conduction edge less the Fermi level.", "hole_barrier_eV": "The Fermi level less the substrate's valence edge.", "work_of_separation_J_per_m2": "The energy to part the interface into two relaxed slabs, with the film still strained.", "shortest_distance_across_A": "The shortest distance between an atom of the substrate and one of the film.", "interface_dipole_eV": "How far joining raises the film's levels against the substrate's, from where a common vacuum level puts them.", "standard_errors": "Rough allowances for tied endings, a field in a slab, charge in r²SCAN's bands or a semimetal's gap on the k-mesh. They aren't statistical, and leave out the method's own error."}, "search": ["the learned potential PET-MAD, with D3's dispersion, relaxed 32 placings of 2 pairs of endings, and has a work of separation of 1.93 J/m² for this one", "GeSb₂Te₄ ends, before relaxing and in one cell of its face, in Te, Sb at 1.7 Å", "LaCu₂ ends, before relaxing and in one cell of its face, in La, Cu₂ at 1.9 Å"], "other_endings": null, "bonding": "shortest distance across 3.31 Å (La–Te, the film's atom first); contacts within 1.17 times their covalent radii and 0.7 Å of both atoms' shortest: La–Te 19.1 per nm² at 3.31–3.33 Å", "structure": {"cell_A": [[4.26, 0.0, 0.0], [-2.13, 3.689, 0.0], [0.0, 0.0, 50.4]], "symbols": "Te Sb Te Ge Te Sb Te Te Sb Te Ge Te Sb Te Cu Cu La Cu Cu La Cu Cu La", "substrate_atoms": 14, "positions_from_the_learned_potential_A": [[0.0, 2.46, 7.05], [2.14, 1.23, 8.75], [0.0, 0.0, 10.76], [-0.0, 2.46, 12.41], [2.13, 1.23, 14.1], [2.13, 3.69, 16.11], [-0.0, 2.46, 17.81], [2.13, 1.23, 20.77], [0.0, 0.0, 22.47], [0.0, 2.46, 24.48], [2.13, 1.23, 26.16], [2.13, 3.69, 27.96], [-0.01, 2.46, 29.79], [2.12, 1.23, 31.77], [2.09, 1.25, 43.35], [4.23, 0.02, 43.35], [-0.03, 2.48, 41.57], [2.09, 1.25, 39.63], [4.22, 0.02, 39.63], [-0.05, 2.46, 37.75], [2.11, 1.23, 35.82], [2.11, 3.69, 35.81], [-0.0, 2.45, 33.93]], "relaxed_positions_A": [[0.0, 2.46, 7.05], [2.14, 1.23, 8.75], [0.0, 0.0, 10.76], [0.0, 2.46, 12.41], [2.13, 1.23, 14.1], [2.13, 3.69, 16.11], [0.0, 2.46, 17.81], [2.13, 1.23, 20.77], [0.0, 0.0, 22.47], [0.0, 2.46, 24.48], [2.13, 1.23, 26.16], [2.15, 3.68, 27.88], [0.02, 2.45, 29.79], [2.12, 1.23, 31.74], [2.14, 1.22, 43.44], [4.28, -0.01, 43.44], [0.02, 2.44, 41.66], [2.14, 1.21, 39.72], [4.27, -0.02, 39.72], [0.02, 2.43, 37.79], [2.12, 1.23, 35.84], [2.12, 3.68, 35.81], [-0.03, 2.47, 33.97]], "largest_force_eV_per_A": 0.038}, "notes_on_the_results": {"warnings": ["Spin–orbit coupling may close or invert GeSb₂Te₄'s gap, so its edges may be out by a few tenths of an eV.", "The Fermi level has reached r²SCAN's own conduction band, whose carriers hold it back, so the barriers are less sure. The edges are read just behind the relaxed atoms.", "The comparison with measurements had no search of the whole zone, and took every spin–orbit shift from r²SCAN, so it doesn't test how the edges of GeSb₂Te₄ are found here."], "why_null": "Values of electron_barrier_eV, hole_barrier_eV, interface_dipole_eV and other_endings that aren't known to be sound are left out."}, "run_times": ["structure search with the learned potential PET-MAD and D3 (23 atoms): 105 s on 16 vCPUs (AMD EPYC).", "r²SCAN+rVV10 potentials and edges of a bulk crystal in our DFT code (7 atoms): 18 s on 16 vCPUs (Intel Xeon).", "HSE06 band edges of a bulk crystal in our DFT code (7 atoms): 31 s on 16 vCPUs (AMD EPYC).", "r²SCAN+rVV10 relaxation of a slab in our DFT code, 3 runs (14 to 23 atoms): 20 to 90 s each on 16 vCPUs (AMD EPYC, Intel Xeon).", "r²SCAN+rVV10 single point of a slab in our DFT code, 3 runs (14 to 23 atoms): 21 to 159 s each on 16 vCPUs (AMD EPYC, Intel Xeon).", "r²SCAN+rVV10 relaxation of a slab in our DFT code, 2 runs (9 atoms): 48 to 60 s each on 16 vCPUs (Intel Xeon).", "r²SCAN+rVV10 single point of a slab in our DFT code, 2 runs (9 atoms): 43 to 66 s each on 16 vCPUs (Intel Xeon).", "HSE06 band edges of GeSb₂Te₄, at listed points and over the zone, in our DFT code (7 atoms): 35 s on 16 vCPUs (Intel Xeon).", "HSE06 band edges of GeSb₂Te₄ over the zone, without and with spin–orbit coupling, each started from r²SCAN, in our DFT code (7 atoms): 131 s on 16 vCPUs (Intel Xeon)."]}